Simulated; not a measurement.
{"material": "P-3m1 CaMg₂As₂(0001) on Cc Cu₂SiS₃(010)", "family": "junctions of semiconductors and insulators", "design": {"substrate": "Cu2SiS3", "film": "CaMg2As2", "fit": 1}, "method": "One abrupt interface between two stoichiometric slabs in vacuum, at 0 K, with the film strained to the substrate. Indices are on the axes of each space group's standard setting. Each crystal was relaxed beforehand in r²SCAN+rVV10 in VASP. The learned potential PET-MAD ranked its faces and endings, and with D3 chose the arrangement, and but for magnetic metals and some other magnets set the film's thinning and inner displacements and each slab's far face, which DFT holds as they are. r²SCAN+rVV10 in our DFT code (PAW, 480 eV, dipole correction) relaxed up to 6 Å on each side of the interface, and the same atoms of each slab alone, for up to three pairs of endings. The values are those of the pair with the highest work of separation less the cost of its two cuts, which is the potential's less what the bare slabs gain in DFT. Band edges are those of the unstrained bulk crystals in HSE06, plus any spin–orbit shift from r²SCAN in VASP, lined up by the atoms' potentials in each slab's middle, and followed to the interface along any field there.", "check_against_measurements": {"summary": "The valence offsets were compared with published measurements on 103 pairs, whatever face was measured, and the conduction offsets on 40, many of them derived from measured gaps. They were 0.91 and 0.93 eV off (root mean square). Half of the valence offsets were within 0.38 eV, but 19 missed by over 1 eV, and the worst by 3.9 eV. Sorted afterwards, those with a face that is said to be made neutral by a partly filled plane, or with a warning of a field, did no better than predicting no change, and those with a gap of over 6 eV were about 1.2 eV off. The work and the dipole are unchecked. About a fifth of the library was added after this comparison: most of its magnets, ordered alloys and semimetals, every crystal of over 24 atoms, and those with Pr, Nd or a noble gas.", "properties": {"valence offset": {"bar": "missed, with a mean error in a change of 0.92 eV, against a bar of 0.35 and 1.76 for predicting no change", "least_change_taken_as_resolved": "0.95 eV"}, "conduction offset": {"bar": "missed, with a mean error in a change of 0.70 eV, against a bar of 0.35 and 1.42 for predicting no change", "least_change_taken_as_resolved": "0.95 eV"}}}, "known_limit": "Our DFT code often warns that a k-mesh, which is shifted off Γ, lacks the crystal's symmetry. For 107 bulk crystals with that warning, the HSE06 gaps were within 0.1 eV of VASP's. Its effect on the slabs is untested.", "warnings": ["Nothing tests how far the two crystals would react in time, or whether this interface could be grown. Other faces, endings or oxygen contents can give very different values."], "substrate": {"formula": "Cu2SiS3", "space_group": "Cc", "lattice_lengths_A": [6.284, 11.067, 6.266], "face": "(010)", "cells_in_the_ending": 1, "outer_planes_before_relaxing": "CuSiS₂, Cu₂S₂ at 1.9 Å", "on_the_relaxed_bare_face": "each element's outermost atom lies at a depth of 0.0 Å for S, 0.8 Å for Cu and 0.9 Å for Si", "hse06_gap_eV": 2.51, "r2scan_rvv10_gap_without_spin_orbit_coupling_eV": 1.66, "spin_orbit_coupling_included": true, "bare_ionisation_energy_eV": 6.07, "bare_electron_affinity_eV": 3.56}, "film": {"formula": "CaMg2As2", "space_group": "P-3m1", "lattice_lengths_A": [4.335, 4.335, 7.099], "face": "(0001)", "cells_in_the_ending": 1, "outer_planes_before_relaxing": "Mg, As at 0.8 Å, Ca at 2.6 Å", "on_the_relaxed_bare_face": "each element's outermost atom lies at a depth of 0.0 Å for Mg, 0.6 Å for As and 2.5 Å for Ca", "note": "The lattice lengths are the unstrained crystal's, and the bare levels the strained film's.", "hse06_gap_eV": 1.84, "r2scan_rvv10_gap_without_spin_orbit_coupling_eV": 1.64, "spin_orbit_coupling_included": true, "bare_ionisation_energy_eV": 3.83, "bare_electron_affinity_eV": 1.99}, "fit": "7 cells of CaMg₂As₂(0001) on 3 of Cu₂SiS₃(010), with [1-100] along [101], in 112.1 Å² and 249 atoms; the film is strained by +0.6% and −2.1% in the plane and +0.5% along its normal", "values": {"valence_offset_eV": 0.47, "conduction_offset_eV": -0.19, "work_of_separation_J_per_m2": 0.82, "shortest_distance_across_A": 2.4, "interface_dipole_eV": -1.76, "alignment": "straddling (type I), with the lower conduction edge in CaMg₂As₂ and the higher valence edge in CaMg₂As₂"}, "standard_errors": {}, "definitions": {"valence_offset_eV": "The film's valence edge less the substrate's.", "conduction_offset_eV": "The film's conduction edge less the substrate's.", "work_of_separation_J_per_m2": "The energy to part the interface into two relaxed slabs, with the film still strained.", "shortest_distance_across_A": "The shortest distance between an atom of the substrate and one of the film.", "interface_dipole_eV": "How far joining raises the film's levels against the substrate's, from where a common vacuum level puts them."}, "search": ["the learned potential PET-MAD, with D3's dispersion, relaxed 32 placings, and has a work of separation of 0.89 J/m² for this one", "Cu₂SiS₃ ends, before relaxing and in one cell of its face, in CuSiS₂, Cu₂S₂ at 1.9 Å", "CaMg₂As₂ ends, before relaxing and in one cell of its face, in Mg, As at 0.8 Å, Ca at 2.6 Å"], "other_endings": [], "bonding": "shortest distance across 2.40 Å (As–Si, the film's atom first); contacts within 1.17 times their covalent radii and 0.7 Å of both atoms' shortest: As–Si 1.8 per nm² at 2.40–2.42 Å, Mg–S 5.4 per nm² at 2.41–2.72 Å, As–Cu 1.8 per nm² at 2.42–2.54 Å, Mg–Cu 5.4 per nm² at 2.80–3.08 Å, Mg–Si 1.8 per nm² at 2.82–2.90 Å", "structure": {"cell_A": [[4.291, 5.966, 0.0], [-14.509, 5.966, 0.0], [0.0, 0.0, 56.0]], "symbols": "S S Si Cu S Cu Cu S Cu Si S S S S Si Cu S Cu Cu S Cu Si S S S S Si Cu S Cu Cu S Cu Si S S S S Si Cu S Cu Cu S Cu Si S S S S Si Cu S Cu Cu S Cu Si S S S S Si Cu S Cu Cu S Cu Si S S S S Si Cu S Cu Cu S Cu Si S S S S Si Cu S Cu Cu S Cu Si S S S S Si Cu S Cu Cu S Cu Si S S S S Si Cu S Cu Cu S Cu Si S S S S Si Cu S Cu Cu S Cu Si S S S S Si Cu S Cu Cu S Cu Si S S Mg As Ca As Mg Mg As Ca As Mg Mg As Ca As Mg Mg As Ca As Mg Mg As Ca As Mg Mg As Ca As Mg Mg As Ca As Mg Mg As Ca As Mg Mg As Ca As Mg Mg As Ca As Mg Mg As Ca As Mg Mg As Ca As Mg Mg As Ca As Mg Mg As Ca As Mg Mg As Ca As Mg Mg As Ca As Mg Mg As Ca As Mg Mg As Ca As Mg Mg As Ca As Mg Mg As Ca As Mg Mg As Ca As Mg", "substrate_atoms": 144, "positions_from_the_learned_potential_A": [[-8.11, 8.29, 6.97], [-10.44, 5.19, 7.1], [-6.49, 9.25, 7.82], [-8.64, 6.3, 7.85], [-5.05, 8.29, 8.99], [-7.05, 2.97, 8.95], [-5.05, 5.96, 9.08], [-9.22, 11.24, 9.26], [-6.08, 8.96, 10.9], [-8.15, 6.1, 10.95], [-8.23, 8.19, 10.98], [-10.24, 5.31, 11.05], [-9.09, 11.27, 12.74], [-5.11, 8.2, 12.83], [-5.02, 6.11, 12.84], [-9.23, 8.96, 12.87], [-10.4, 5.27, 14.54], [-1.99, 5.98, 14.61], [-6.11, 8.96, 14.73], [-8.26, 8.26, 14.79], [-5.11, 5.97, 16.47], [-9.14, 9.09, 16.5], [-9.23, 11.18, 16.5], [-4.96, 8.28, 16.6], [-8.1, 8.28, 18.27], [-10.39, 5.22, 18.37], [-6.01, 9.09, 18.37], [-8.24, 5.97, 18.4], [-5.12, 8.26, 20.08], [-7.27, 3.0, 20.14], [-5.12, 5.98, 20.26], [-9.24, 11.24, 20.33], [-6.1, 8.96, 22.0], [-8.16, 6.11, 22.03], [-8.24, 8.2, 22.04], [-10.24, 5.3, 22.13], [-9.07, 11.25, 23.8], [-5.08, 8.2, 23.86], [-5.01, 6.11, 23.95], [-9.09, 8.89, 24.09], [-10.37, 5.29, 25.58], [-2.02, 5.99, 25.63], [-6.1, 8.99, 25.71], [-8.2, 8.3, 26.11], [-5.32, 6.24, 28.08], [-9.3, 9.16, 27.76], [-9.32, 11.29, 27.44], [-4.87, 8.37, 27.51], [0.13, 2.33, 6.97], [2.09, 5.19, 7.1], [1.75, 3.28, 7.82], [-0.4, 0.33, 7.85], [-11.32, 8.29, 8.99], [-9.03, 8.93, 8.95], [-11.31, 5.96, 9.08], [-0.97, 5.27, 9.26], [-12.34, 8.96, 10.9], [-14.41, 6.1, 10.95], [0.01, 2.23, 10.98], [2.29, 5.31, 11.05], [-0.84, 5.3, 12.74], [-11.38, 8.2, 12.83], [-11.29, 6.11, 12.84], [-0.99, 2.99, 12.87], [2.13, 5.27, 14.54], [-8.26, 5.98, 14.61], [2.13, 3.0, 14.73], [-0.01, 2.29, 14.79], [-11.37, 5.97, 16.47], [-0.9, 3.12, 16.5], [-0.99, 5.22, 16.5], [-11.23, 8.28, 16.6], [0.14, 2.32, 18.27], [2.14, 5.22, 18.37], [2.23, 3.12, 18.37], [0.0, 0.01, 18.4], [-11.39, 8.26, 20.08], [-9.24, 8.96, 20.14], [-11.39, 5.98, 20.26], [-1.0, 5.27, 20.33], [2.15, 2.99, 22.0], [0.09, 0.14, 22.03], [-0.0, 2.23, 22.04], [2.29, 5.3, 22.13], [-0.86, 5.3, 23.79], [-11.28, 8.22, 23.84], [-11.29, 6.13, 23.89], [-1.03, 3.01, 23.88], [2.07, 5.26, 25.68], [-8.25, 6.06, 25.69], [-12.33, 8.92, 25.71], [0.03, 2.35, 25.7], [-11.7, 6.4, 26.98], [-0.9, 2.99, 27.53], [-1.07, 5.19, 27.51], [-11.34, 8.46, 27.71], [-1.85, 8.29, 6.97], [-4.17, 5.19, 7.1], [-4.51, 3.28, 7.82], [-2.37, 6.3, 7.85], [-3.07, 2.32, 8.99], [-0.79, 2.97, 8.95], [1.22, 5.96, 9.08], [-7.24, 5.27, 9.26], [-4.1, 2.99, 10.9], [-1.88, 6.1, 10.95], [-1.97, 8.19, 10.98], [-3.97, 5.31, 11.05], [-7.11, 5.3, 12.74], [-3.14, 2.23, 12.83], [1.24, 6.11, 12.84], [-7.25, 2.99, 12.87], [-4.14, 5.27, 14.54], [-0.01, 0.01, 14.61], [-4.13, 3.0, 14.73], [-1.99, 8.26, 14.79], [1.16, 5.97, 16.47], [-7.17, 3.12, 16.5], [-7.26, 5.22, 16.5], [-2.99, 2.32, 16.6], [-1.83, 8.28, 18.27], [-4.12, 5.22, 18.37], [-4.04, 3.12, 18.37], [-1.97, 5.97, 18.4], [-3.15, 2.29, 20.08], [-1.0, 3.0, 20.14], [1.14, 5.98, 20.26], [-7.27, 5.27, 20.33], [-4.12, 2.99, 22.0], [-1.89, 6.11, 22.03], [-1.98, 8.2, 22.04], [-3.98, 5.3, 22.13], [-7.11, 5.31, 23.82], [-3.13, 2.21, 23.84], [1.24, 6.08, 23.95], [-7.22, 2.98, 23.99], [-4.18, 5.34, 25.7], [-0.13, 0.12, 25.55], [-4.11, 3.1, 25.7], [-1.89, 8.22, 25.84], [1.09, 5.93, 27.94], [-7.07, 2.96, 27.64], [-7.17, 5.09, 27.44], [-2.91, 2.24, 27.38], [-9.43, 4.83, 49.03], [-6.96, 4.52, 48.39], [-4.09, 8.51, 46.55], [-9.43, 4.82, 44.79], [-6.96, 4.52, 43.96], [-9.43, 4.83, 42.06], [-6.96, 4.53, 41.23], [-4.1, 8.51, 39.44], [-9.43, 4.82, 37.65], [-6.96, 4.52, 36.83], [-9.43, 4.83, 34.92], [-6.95, 4.52, 34.09], [-4.09, 8.54, 32.27], [-9.53, 4.91, 30.77], [-7.16, 4.87, 29.85], [-12.97, 7.38, 49.03], [-10.49, 7.08, 48.39], [-11.91, 5.1, 46.55], [-12.97, 7.38, 44.79], [-10.49, 7.08, 43.96], [-12.96, 7.39, 42.06], [-10.49, 7.08, 41.23], [-11.92, 5.1, 39.44], [-12.97, 7.38, 37.65], [-10.49, 7.08, 36.83], [-12.96, 7.39, 34.92], [-10.48, 7.1, 34.11], [-11.92, 5.11, 32.35], [-13.0, 7.35, 30.92], [-10.69, 7.04, 29.76], [-9.05, 9.09, 49.03], [-6.58, 8.78, 48.39], [-8.0, 6.81, 46.55], [-9.05, 9.08, 44.79], [-6.58, 8.78, 43.96], [-9.05, 9.09, 42.06], [-6.58, 8.79, 41.23], [-8.01, 6.81, 39.44], [-9.05, 9.09, 37.65], [-6.58, 8.78, 36.83], [-9.05, 9.09, 34.92], [-6.58, 8.78, 34.1], [-7.99, 6.84, 32.31], [-8.86, 9.01, 30.1], [-6.18, 8.8, 29.6], [-1.99, 3.97, 49.03], [0.48, 3.67, 48.39], [-0.94, 1.7, 46.55], [-1.99, 3.97, 44.79], [0.48, 3.67, 43.96], [-1.99, 3.98, 42.06], [0.48, 3.68, 41.23], [-0.94, 1.69, 39.44], [-1.99, 3.97, 37.65], [0.48, 3.67, 36.83], [-1.99, 3.98, 34.92], [0.49, 3.67, 34.15], [-0.99, 1.65, 32.37], [-1.99, 3.91, 30.92], [0.44, 3.47, 29.75], [1.92, 5.68, 49.03], [-10.11, 11.34, 48.39], [-11.53, 9.37, 46.55], [1.92, 5.67, 44.79], [-10.12, 11.34, 43.96], [1.92, 5.68, 42.06], [-10.11, 11.35, 41.23], [-11.54, 9.36, 39.44], [1.92, 5.68, 37.65], [-10.12, 11.34, 36.83], [1.92, 5.68, 34.92], [-10.12, 11.32, 34.12], [-11.63, 9.42, 32.31], [1.82, 5.66, 30.36], [-10.15, 11.57, 29.71], [-5.52, 6.53, 49.03], [-3.05, 6.23, 48.39], [-4.47, 4.25, 46.55], [-5.52, 6.53, 44.79], [-3.05, 6.23, 43.96], [-5.52, 6.53, 42.06], [-3.05, 6.23, 41.23], [-4.47, 4.25, 39.44], [-5.52, 6.53, 37.65], [-3.05, 6.23, 36.83], [-5.52, 6.53, 34.92], [-3.04, 6.26, 34.1], [-4.44, 4.33, 32.34], [-5.3, 6.47, 30.54], [-2.73, 5.85, 29.42], [-1.61, 8.24, 49.03], [-3.43, 1.97, 48.39], [-0.56, 5.96, 46.55], [-1.61, 8.23, 44.79], [-3.43, 1.96, 43.96], [-1.61, 8.24, 42.06], [-3.43, 1.97, 41.23], [-0.56, 5.95, 39.44], [-1.61, 8.23, 37.65], [-3.43, 1.96, 36.83], [-1.61, 8.24, 34.92], [-3.45, 1.96, 34.11], [-0.5, 5.84, 32.35], [-1.86, 8.34, 29.81], [-3.45, 2.15, 29.71]], "relaxed_positions_A": [[-8.11, 8.29, 6.97], [-10.44, 5.19, 7.1], [-6.49, 9.25, 7.82], [-8.64, 6.3, 7.85], [-5.05, 8.29, 8.99], [-7.05, 2.97, 8.95], [-5.05, 5.96, 9.08], [-9.22, 11.24, 9.26], [-6.08, 8.96, 10.9], [-8.15, 6.1, 10.95], [-8.23, 8.19, 10.98], [-10.24, 5.31, 11.05], [-9.09, 11.27, 12.74], [-5.11, 8.2, 12.83], [-5.02, 6.11, 12.84], [-9.23, 8.96, 12.87], [-10.4, 5.27, 14.54], [-1.99, 5.98, 14.61], [-6.11, 8.96, 14.73], [-8.26, 8.26, 14.79], [-5.11, 5.97, 16.47], [-9.14, 9.09, 16.5], [-9.23, 11.18, 16.5], [-4.96, 8.28, 16.6], [-8.1, 8.28, 18.27], [-10.39, 5.22, 18.37], [-6.01, 9.09, 18.37], [-8.24, 5.97, 18.4], [-5.12, 8.26, 20.08], [-7.27, 3.0, 20.14], [-5.12, 5.98, 20.26], [-9.24, 11.24, 20.33], [-6.1, 8.96, 22.0], [-8.16, 6.11, 22.03], [-8.24, 8.2, 22.04], [-10.24, 5.3, 22.13], [-9.08, 11.27, 23.8], [-5.09, 8.21, 23.87], [-5.0, 6.11, 23.94], [-9.13, 8.93, 24.06], [-10.38, 5.3, 25.59], [-2.03, 6.02, 25.61], [-6.11, 9.0, 25.71], [-8.22, 8.31, 26.08], [-5.42, 6.3, 28.26], [-9.29, 9.16, 27.75], [-9.3, 11.29, 27.45], [-4.91, 8.38, 27.53], [0.13, 2.33, 6.97], [2.09, 5.19, 7.1], [1.75, 3.28, 7.82], [-0.4, 0.33, 7.85], [-11.32, 8.29, 8.99], [-9.03, 8.93, 8.95], [-11.31, 5.96, 9.08], [-0.97, 5.27, 9.26], [-12.34, 8.96, 10.9], [-14.41, 6.1, 10.95], [0.01, 2.23, 10.98], [2.29, 5.31, 11.05], [-0.84, 5.3, 12.74], [-11.38, 8.2, 12.83], [-11.29, 6.11, 12.84], [-0.99, 2.99, 12.87], [2.13, 5.27, 14.54], [-8.26, 5.98, 14.61], [2.13, 3.0, 14.73], [-0.01, 2.29, 14.79], [-11.37, 5.97, 16.47], [-0.9, 3.12, 16.5], [-0.99, 5.22, 16.5], [-11.23, 8.28, 16.6], [0.14, 2.32, 18.27], [2.14, 5.22, 18.37], [2.23, 3.12, 18.37], [0.0, 0.01, 18.4], [-11.39, 8.26, 20.08], [-9.24, 8.96, 20.14], [-11.39, 5.98, 20.26], [-1.0, 5.27, 20.33], [2.15, 2.99, 22.0], [0.09, 0.14, 22.03], [-0.0, 2.23, 22.04], [2.29, 5.3, 22.13], [-0.85, 5.3, 23.8], [-11.31, 8.23, 23.86], [-11.28, 6.13, 23.89], [-1.05, 3.01, 23.86], [2.07, 5.26, 25.7], [-8.26, 6.08, 25.69], [-12.37, 8.92, 25.74], [-0.02, 2.37, 25.76], [-11.7, 6.43, 26.97], [-1.1, 3.09, 27.43], [-1.11, 5.24, 27.52], [-11.34, 8.47, 27.71], [-1.85, 8.29, 6.97], [-4.17, 5.19, 7.1], [-4.51, 3.28, 7.82], [-2.37, 6.3, 7.85], [-3.07, 2.32, 8.99], [-0.79, 2.97, 8.95], [1.22, 5.96, 9.08], [-7.24, 5.27, 9.26], [-4.1, 2.99, 10.9], [-1.88, 6.1, 10.95], [-1.97, 8.19, 10.98], [-3.97, 5.31, 11.05], [-7.11, 5.3, 12.74], [-3.14, 2.23, 12.83], [1.24, 6.11, 12.84], [-7.25, 2.99, 12.87], [-4.14, 5.27, 14.54], [-0.01, 0.01, 14.61], [-4.13, 3.0, 14.73], [-1.99, 8.26, 14.79], [1.16, 5.97, 16.47], [-7.17, 3.12, 16.5], [-7.26, 5.22, 16.5], [-2.99, 2.32, 16.6], [-1.83, 8.28, 18.27], [-4.12, 5.22, 18.37], [-4.04, 3.12, 18.37], [-1.97, 5.97, 18.4], [-3.15, 2.29, 20.08], [-1.0, 3.0, 20.14], [1.14, 5.98, 20.26], [-7.27, 5.27, 20.33], [-4.12, 2.99, 22.0], [-1.89, 6.11, 22.03], [-1.98, 8.2, 22.04], [-3.98, 5.3, 22.13], [-7.11, 5.32, 23.83], [-3.13, 2.21, 23.86], [1.26, 6.07, 23.95], [-7.23, 2.99, 23.99], [-4.17, 5.32, 25.68], [-0.11, 0.11, 25.58], [-4.21, 3.07, 25.63], [-1.95, 8.23, 25.88], [1.09, 5.92, 27.94], [-7.13, 2.98, 27.69], [-7.18, 5.12, 27.45], [-3.04, 2.26, 27.38], [-9.45, 4.84, 49.09], [-6.98, 4.54, 48.46], [-4.11, 8.53, 46.61], [-9.46, 4.84, 44.85], [-6.98, 4.54, 44.03], [-9.45, 4.84, 42.13], [-6.98, 4.54, 41.3], [-4.12, 8.52, 39.51], [-9.46, 4.84, 37.72], [-6.98, 4.54, 36.89], [-9.45, 4.84, 34.99], [-6.97, 4.53, 34.15], [-4.12, 8.56, 32.33], [-9.56, 4.93, 30.81], [-7.21, 4.89, 29.88], [-12.99, 7.4, 49.09], [-10.52, 7.09, 48.46], [-11.93, 5.12, 46.61], [-12.99, 7.39, 44.85], [-10.52, 7.09, 44.03], [-12.99, 7.4, 42.13], [-10.51, 7.1, 41.3], [-11.94, 5.12, 39.51], [-12.99, 7.4, 37.72], [-10.52, 7.09, 36.89], [-12.99, 7.4, 34.99], [-10.51, 7.12, 34.17], [-11.95, 5.14, 32.39], [-13.05, 7.39, 30.86], [-10.71, 7.02, 29.74], [-9.08, 9.1, 49.09], [-6.6, 8.8, 48.46], [-8.02, 6.82, 46.61], [-9.08, 9.1, 44.85], [-6.6, 8.8, 44.03], [-9.07, 9.11, 42.13], [-6.6, 8.8, 41.3], [-8.03, 6.82, 39.51], [-9.08, 9.1, 37.72], [-6.6, 8.8, 36.89], [-9.07, 9.11, 34.99], [-6.61, 8.8, 34.16], [-8.01, 6.84, 32.37], [-8.88, 9.0, 30.11], [-6.2, 8.82, 29.63], [-2.01, 3.99, 49.09], [0.46, 3.68, 48.46], [-0.96, 1.71, 46.61], [-2.01, 3.98, 44.85], [0.46, 3.68, 44.03], [-2.01, 3.99, 42.13], [0.46, 3.69, 41.3], [-0.96, 1.71, 39.51], [-2.01, 3.99, 37.72], [0.46, 3.68, 36.89], [-2.01, 3.99, 34.99], [0.46, 3.68, 34.2], [-1.01, 1.66, 32.4], [-2.0, 3.92, 30.87], [0.41, 3.54, 29.77], [1.9, 5.69, 49.09], [-10.14, 11.35, 48.46], [-11.56, 9.38, 46.61], [1.9, 5.69, 44.85], [-10.14, 11.35, 44.03], [1.9, 5.7, 42.13], [-10.13, 11.36, 41.3], [-11.56, 9.38, 39.51], [1.9, 5.69, 37.72], [-10.14, 11.35, 36.89], [1.9, 5.7, 34.99], [-10.15, 11.34, 34.16], [-11.65, 9.4, 32.37], [1.8, 5.68, 30.37], [-10.16, 11.53, 29.72], [-5.54, 6.54, 49.09], [-3.07, 6.24, 48.46], [-4.49, 4.27, 46.61], [-5.54, 6.54, 44.85], [-3.07, 6.24, 44.03], [-5.54, 6.55, 42.13], [-3.07, 6.25, 41.3], [-4.5, 4.26, 39.51], [-5.54, 6.54, 37.72], [-3.07, 6.24, 36.89], [-5.54, 6.55, 34.99], [-3.05, 6.27, 34.16], [-4.45, 4.33, 32.41], [-5.36, 6.48, 30.67], [-2.87, 5.91, 29.48], [-1.63, 8.25, 49.09], [-3.45, 1.98, 48.46], [-0.58, 5.97, 46.61], [-1.63, 8.25, 44.85], [-3.45, 1.98, 44.03], [-1.63, 8.25, 42.13], [-3.45, 1.99, 41.3], [-0.58, 5.97, 39.51], [-1.63, 8.25, 37.72], [-3.45, 1.98, 36.89], [-1.63, 8.25, 34.99], [-3.47, 1.97, 34.15], [-0.53, 5.84, 32.42], [-1.9, 8.36, 29.84], [-3.51, 2.15, 29.74]], "largest_force_eV_per_A": 0.059}, "run_times": ["structure search with the learned potential PET-MAD and D3 (249 atoms): 383 s on 16 vCPUs (AMD EPYC).", "r²SCAN+rVV10 potentials and edges of a bulk crystal in our DFT code, 2 runs (5 to 12 atoms): 8 to 11 s each on 16 vCPUs (AMD EPYC).", "HSE06 band edges of a bulk crystal in our DFT code, 2 runs (5 to 12 atoms): 8 to 19 s each on 16 vCPUs (AMD EPYC).", "r²SCAN+rVV10 relaxation of a slab in our DFT code, 3 runs (105 to 249 atoms): 106 to 3,422 s each on 16 vCPUs (Intel Xeon).", "r²SCAN+rVV10 single point of a slab in our DFT code, 3 runs (105 to 249 atoms): 130 to 1,032 s each on 16 vCPUs (Intel Xeon)."]}